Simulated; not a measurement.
{"formula": "TlPa2S5", "space_group": "I4/mcm", "property": "orbital make-up of the electronic states", "method": {"name": "r²SCAN+rVV10, with Löwdin's projections of the states", "program": "our DFT code", "known_error": "In our tests on 61 crystals, our DFT code and VASP agreed within 0.05 eV on a centre and 1 point on a share nine times in ten, but another choice of orbitals often changes a share by 10 to 60% of itself, and typically moves a centre by 0.1 eV, or by 0.3 for an early metal's d and 0.7 for a metal's p."}, "notes": ["Our DFT code projects the states on free atoms' orbitals, made orthogonal by Löwdin's method, and our own script averages over energy, so counts and shares are approximate.", "A shell's centre is the mean energy of the middle 80% of its filled states, over all its element's atoms, and its marks are the means around their 10% and 90% points. Its count includes its share of the bonds, so a formally empty shell has one too.", "Energies are from the valence-band top, and states are counted down to −12 eV, or −17 for Tl 6s, Tl 6p, Pa 6d and S 3p. A shell may have gaps between its marks, so its centre is a mean and needn't be a level. Weight in a distant band can pull a mark far out, and the centre too.", "In reality the 5f states of Pa are much changed by spin–orbit coupling and by correlation, which are left out, so their figures are only a rough guide.", "The shares of the highest filled and the lowest empty state are means over any states that are degenerate with them. Those within 0.3 eV can differ, since a flatter band nearby can outweigh that state.", "The rest of the states lies in shells that aren't named, such as most elements' outer s, or in no orbital, as between the atoms. Most metals' empty p shells aren't projected on, so their neighbours' counts and shares take in part of that weight.", "The d shell of Pa is wide enough to take in part of the neighbours' states, so its weight in the filled states can be too high.", "These states are calculated without spin–orbit coupling, which would split Tl 6p.", "The remaining notes are on the crystal's structure and ground state.", "Few compounds of Pa have been made, so a missing competing phase is likelier than usual.", "A partly filled 5f shell has several states in r²SCAN, and a calculation can end in one that is up to 0.1 eV per atom above the lowest, with another gap and another ranking of the magnetic orders.", "r²SCAN puts the filled 5f levels of protactinium too high and the empty ones too low, so the real gap may be much wider than r²SCAN's.", "With spin–orbit coupling a gap in r²SCAN+rVV10 is usually too narrow, so it needn't be nearer the real one than the gap without.", "r²SCAN+rVV10 can choose the wrong magnetic order, or give one to a crystal that really has none."], "caution": "The crystal's structure or ground state is in some doubt; see the notes after the results.", "structure": {"cell": {"a": 7.529, "c": 13.556}, "sites": [["Tl", "4a", 0, 0, 0.25], ["Pa", "8h", 0.1591, 0.6591, 0], ["S", "4c", 0, 0, 0], ["S", "16l", 0.1457, 0.6457, 0.3758]], "relaxed_in": "r²SCAN+rVV10", "starting_structure": "a guess, made by putting other elements into another crystal's structure, and relaxing or resizing it with learned potentials"}, "values": {"filled_shells": {"Tl 6s": {"electrons_per_atom": 1.9, "centre_eV": -4.31, "lower_mark_eV": -6.0, "upper_mark_eV": -1.5}, "Tl 6p": {"electrons_per_atom": 0.8, "centre_eV": null, "lower_mark_eV": null, "upper_mark_eV": -1.9}, "Pa 6d": {"electrons_per_atom": 2.6, "centre_eV": null, "lower_mark_eV": null, "upper_mark_eV": -1.8}, "Pa 5f": {"electrons_per_atom": 1.7, "centre_eV": -1.77, "lower_mark_eV": -3.7, "upper_mark_eV": -0.1}, "S 3p": {"electrons_per_atom": 4.3, "centre_eV": -2.85, "lower_mark_eV": -4.8, "upper_mark_eV": -1.3}}, "shares_within_0.3_eV_of_the_valence_band_top_percent": {"Pa 5f": 75, "Pa 6d": 18, "S 3p": 5, "the rest": 2}, "shares_within_0.3_eV_of_the_conduction_band_bottom_percent": {"Pa 5f": 86, "Pa 6d": 8, "S 3p": 4, "Tl 6p": 1, "the rest": 2}, "shares_of_the_highest_filled_state_percent": {"Pa 5f": 79, "Pa 6d": 14, "S 3p": 5, "the rest": 2}, "shares_of_the_lowest_empty_state_percent": {"Pa 5f": 83, "Pa 6d": 10, "Tl 6p": 3, "S 3p": 2, "the rest": 2}, "other_spins_edge_below_the_valence_band_top_eV": 0.63, "other_spins_edge_above_the_conduction_band_bottom_eV": 0.05, "top_and_bottom_have_opposite_spins": false}, "ground_state": {"method": "r²SCAN+rVV10", "program": "our DFT code", "energy_above_hull_meV_per_atom": 0, "magnetic_order": "ferromagnetic", "kind_of_order_is_decided_in_this_method": false}, "notes_on_the_results": {"notes": ["Part of Tl 6p lies far down, among the s bands, which pull its lower mark down to −12.6 eV, and can pull its centre too, which comes out at −4.88 eV, so neither is given as a value.", "Part of Pa 6d lies far down, among the s bands, which pull its lower mark down to −12.6 eV, and can pull its centre too, which comes out at −5.16 eV, so neither is given as a value.", "The remaining notes are on the crystal's structure and ground state.", "The ground state's moments on protactinium are the spins alone, without the orbital moments that spin–orbit coupling brings. The real moments on protactinium, and their order, may be quite different, or they may vanish.", "The magnetic order is undecided, since the lowest states are too close to rank with confidence.", "The gap depends on the order: in r²SCAN+rVV10 and on the same k-points, another state, with opposed spins and no net moment, has a gap that is 0.07 eV wider."]}, "run_times": {"this_property": ["Our DFT code, r²SCAN+rVV10 single point with density of states (16 atoms, 5×5×5 k-mesh, 9×9×9 k-mesh for the density of states, spin-polarised): 3.3 min on 16 vCPUs (Intel Xeon)."]}}